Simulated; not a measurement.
{"formula": "BaSr19", "space_group": "P4/mmm", "property": "orbital make-up of the electronic states", "method": {"name": "r²SCAN, with Löwdin's projections of the states", "program": "our DFT code", "known_error": "In our tests on 61 crystals, our DFT code and VASP agreed within 0.05 eV on a centre and 1 point on a share nine times in ten, but another choice of orbitals often changes a share by 10 to 60% of itself, and typically moves a centre by 0.1 eV, or by 0.3 for an early metal's d and 0.7 for a metal's p."}, "notes": ["Our DFT code projects the states on free atoms' orbitals, made orthogonal by Löwdin's method, and our own script averages over energy, so counts and shares are approximate.", "A shell's centre is the mean energy of the middle 80% of its filled states, over all its element's atoms, and its marks are the means around their 10% and 90% points. Its count includes its share of the bonds, so a formally empty shell has one too.", "Energies are from the Fermi level, and states are counted down to −17 eV. A shell may have gaps between its marks, so its centre is a mean and needn't be a level. Weight in a distant band can pull a mark far out, and the centre too.", "Densities of states are of both spins, and are converged to about 5%, except beside narrow peaks and in dips. Those at the Fermi level are averaged over about 0.1 eV, so beside a steep edge they take in its tail.", "The rest of the states lies in shells that aren't named, such as most elements' outer s, or in no orbital, as between the atoms. Most metals' empty p shells aren't projected on, so their neighbours' counts and shares take in part of that weight.", "The empty d shells of Ba and Sr are projected on for the shares, and not for the counts.", "The d shells of Ba and Sr are wide enough to take in part of the neighbours' states, so their weight at the Fermi level can be too high.", "These states are calculated without spin–orbit coupling, which would split Ba 5p."], "caution": "The crystal's structure or ground state is in some doubt; see the notes after the results.", "structure": {"cell": {"a": 6.125, "c": 30.788}, "sites": [["Ba", "1a", 0, 0, 0], ["Sr", "1c", 0.5, 0.5, 0], ["Sr", "2e", 0, 0.5, 0.5], ["Sr", "2g", 0, 0, 0.2026], ["Sr", "2g", 0, 0, 0.401], ["Sr", "2h", 0.5, 0.5, 0.2028], ["Sr", "2h", 0.5, 0.5, 0.401], ["Sr", "4i", 0, 0.5, 0.1032], ["Sr", "4i", 0, 0.5, 0.3019]], "relaxed_in": "r²SCAN", "starting_structure": "a guess, made by putting other elements into another crystal's structure, and relaxing or resizing it with learned potentials"}, "values": {"filled_shells": {"Ba 5p": {"electrons_per_atom": 6.0, "centre_eV": -14.75, "lower_mark_eV": -14.8, "upper_mark_eV": -14.7}}, "states_at_the_fermi_level_per_eV_per_atom": 0.73, "mean_states_per_eV_per_atom_in_ranges_from_the_fermi_level": {"−1.5 to 0 eV": 0.85, "−0.3 to 0 eV": 0.72, "0 to 0.3 eV": 1.37, "0 to 1.5 eV": 1.85}, "shares_at_the_fermi_level_percent": {"Sr 4d": 70, "Ba 5d": 7, "the rest": 23}, "states_at_the_fermi_level_per_eV_per_atom_of_its_element": {"Ba 5d": 1.01, "Sr 4d": 0.54}}, "ground_state": {"method": "r²SCAN", "program": "our DFT code", "energy_above_hull_meV_per_atom": 7, "magnetic_order": "ferromagnetic"}, "notes_on_the_results": {"notes": ["Within 1.5 eV of the Fermi level the density of states, per eV and atom and averaged over about 0.1 eV, is highest (2.40) at +0.35 eV. Within 1.5 eV of the Fermi level it is lowest (0.64) at the lower end of that range.", "The remaining notes are on the crystal's structure and ground state.", "DFT often gives a metal weak moments that the real one lacks, so this one's may not be real."]}, "run_times": {"this_property": ["Our DFT code, r²SCAN single point with density of states, 4 runs (20 atoms, 363-point k-mesh for the density of states, spin-polarised): from 8.9 min (108 k-points) to 17 min (243 k-points) on 32 vCPUs (AMD EPYC), summing to 52 min.", "Of these, the runs added for the analysis of the shells (methods run: r²SCAN) used 12 vCPU-hours.", "Of these, the runs added for the analysis of the Fermi level (methods run: r²SCAN) used 16 vCPU-hours.", "A calculation may also rest on runs that weren't added for it."]}}